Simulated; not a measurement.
{"title": "Electromigration through the bulk of Al3Hf: activation energies and diffusion coefficients", "crystal": {"formula": "Al3Hf", "structure": "D022", "space group": "I4/mmm (139)", "r²SCAN conventional cell's edges in Å, and its angles": [3.922, 3.922, 8.856, 90.0, 90.0, 90.0]}, "method": "Plane-wave PAW DFT in our DFT code, in a periodic cell of 108 sites, at the perfect crystal's lattice at 0 K, with no spin–orbit coupling or zero-point energy. The learned potential PET-MAD proposed the starting structures, and gives none of the values. Structures and vibrations are r²SCAN's, without spin, with 0.25 eV of Gaussian smearing and k-points about 0.24 Å⁻¹ apart. Energies are single points on an interpolated mesh that is three times as fine, extrapolated from 0.15 eV of smearing to none, each with a search for lower electronic and magnetic states at 0.38 Å⁻¹. PBEsol and RPBE take those structures, scaled to their own volumes of the crystal. The smooth cutoff's middle is 360 eV in r²SCAN and 360 eV in the others. Each energy is corrected to zero pressure, by r²SCAN's stress and bulk modulus. Saddles are from climbing-image elastic bands, and each carrier counts only the lowest routes that were found. The Hf interstitial needed a wider cell, of 256 sites, which has its own k-points, and its softest vibrations raised to 1.0 THz.", "lab_check": "This method missed its lab check. The main method differed from the measured values of 12 energies of vacancies' formation and migration by 12% on average; 5 elements' activation energies of self-diffusion by 3% on average; 5 elements' diffusion coefficients at high temperatures by a factor of 6.9 on average (all too low); 7 tracers' activation energies in compounds by 27% on average (5 too high); and 4 tracers' diffusion coefficients in compounds by a factor of 110 on average (all too low). Those are in Al, Co, Cu, Mo, MoSi2, Ni2Si, Ni3Al, NiAl, TiAl and W, and we found no firm value for Ru, Rh or Ir. Only the compounds' tracers were outside our limits. Compounds were taken as exactly stoichiometric, though a slight excess of one element can move their energies by more than these misses.", "our_tests": "In r²SCAN, in five or six crystals of high symmetry, cells of over twice the size moved 24 single defects' formation energies by 2% on average (0.13 eV at most), and 10 vacancies' barriers by 2% (0.08 eV). One of those cells' 9 searches for an interstitial missed its lowest form, by 0.2 eV. Denser k-points moved such energies by under 1% on average, and prefactors by up to threefold. A second search, on another potential, repeated 20 of 20 defects' barriers, and VASP's single points differed on 13 by under 1% on average (0.04 eV at most). A search can still miss a lower form or route. ", "about": "A current moves atoms by biasing their diffusion, and this gives that diffusion through the bulk, from the listed carriers alone. Their walks' count of parallel paths can be threefold off. A narrow line's surfaces and boundaries are usually faster. An activation energy is the slope of an Arrhenius plot at 300 °C, and includes the carrier's formation. An element's D is its drift speed under a unit force on its atoms, times kT. It counts only net transport. Cycles that swap like atoms add nothing to it, so a tracer can diffuse many times faster, with a lower activation energy. The faster element's drift first changes the composition, while a void needs whole formula units to leave, whose D is that with the composition kept. The divacancy has one vacancy of each element, and an antisite's vacancy is on the sites that the antisite has joined. Defects are dilute and in equilibrium, which a real film may be far from at 400 °C or less. All methods take their entropies from r²SCAN's classical harmonic vibrations, with any under 1.0 THz raised to that, and with an even thermal expansion to first order. Electrons' and spins' entropies are left out. A compound's formation energies are effective ones: the slope of the Arrhenius plot of a defect's number at 300 °C, at a fixed composition, which is about zero for the defect that holds an excess. An excess of either element is held in solution, though a real crystal may shed it as another phase. The temperatures stand for a working chip, an accelerated test and the hottest step in making its wiring, at zero pressure. The current's force isn't calculated here.", "carriers that rest as other defects, in r²SCAN": {"Al antisite with a vacancy": "2 × Hf vacancy and Al interstitial", "Hf antisite with a vacancy": "Hf vacancy and 2 × Hf on Al's site", "Hf interstitial": "Hf on Al's site and Al interstitial"}, "by composition": {"stoichiometric": {"in the basal plane": {"each carrier's activation energy at its limiting saddle, eV": {"Al vacancy": {"r²SCAN": 3.41, "PBEsol": 3.31, "RPBE": 3.02}, "Hf vacancy": {"r²SCAN": 5.14, "PBEsol": 4.71, "RPBE": 4.47}, "Al antisite with a vacancy": {"r²SCAN": 7.31, "PBEsol": 6.5, "RPBE": 6.25}, "Hf antisite with a vacancy": {"r²SCAN": 4.31, "PBEsol": 4.42, "RPBE": 3.97}, "divacancy": {"r²SCAN": 5.43, "PBEsol": 5.17, "RPBE": 4.72}, "Al interstitial": {"r²SCAN": 2.15, "PBEsol": 2.19, "RPBE": 2.02}, "Hf interstitial": {"r²SCAN": 3.33, "PBEsol": 3.62, "RPBE": 3.28}}, "Al": {"set mainly, in r²SCAN at 300 °C, by the": "Al interstitial", "activation energy, eV": {"r²SCAN": 2.15, "PBEsol": 2.19, "RPBE": 2.02, "spread": "0.17 eV, or 8% of their mean size"}, "r²SCAN prefactor, cm²/s": 0.01, "r²SCAN activation volume, in atoms' volumes": 0.32, "log10 of D, in cm²/s": {"100 °C": {"r²SCAN": -31.0, "PBEsol": -31.6, "RPBE": -29.3, "spread": 2.3}, "300 °C": {"r²SCAN": -20.9, "PBEsol": -21.3, "RPBE": -19.8, "spread": 1.5}, "400 °C": {"r²SCAN": -18.1, "PBEsol": -18.4, "RPBE": -17.1, "spread": 1.3}}}, "Hf": {"set mainly, in r²SCAN at 300 °C, by the": "Hf interstitial", "activation energy, eV": {"r²SCAN": 3.33, "PBEsol": 3.62, "RPBE": 3.28, "spread": "0.34 eV, or 10% of their mean size"}, "r²SCAN prefactor, cm²/s": 0.0008, "r²SCAN activation volume, in atoms' volumes": 0.39, "log10 of D, in cm²/s": {"100 °C": {"r²SCAN": -48.1, "PBEsol": -52.0, "RPBE": -47.4, "spread": 4.6}, "300 °C": {"r²SCAN": -32.4, "PBEsol": -34.9, "RPBE": -31.9, "spread": 3.0}, "400 °C": {"r²SCAN": -28.0, "PBEsol": -30.2, "RPBE": -27.6, "spread": 2.6}}}, "whole formula units": {"set mainly, in r²SCAN at 300 °C, by the": "Hf interstitial", "activation energy, eV": {"r²SCAN": 3.33, "PBEsol": 3.62, "RPBE": 3.28, "spread": "0.34 eV, or 10% of their mean size"}, "r²SCAN prefactor, cm²/s": 0.003, "r²SCAN activation volume, in atoms' volumes": 0.39, "log10 of D, in cm²/s": {"100 °C": {"r²SCAN": -47.5, "PBEsol": -51.4, "RPBE": -46.8, "spread": 4.6}, "300 °C": {"r²SCAN": -31.8, "PBEsol": -34.3, "RPBE": -31.3, "spread": 3.0}, "400 °C": {"r²SCAN": -27.4, "PBEsol": -29.6, "RPBE": -27.0, "spread": 2.6}}}}, "along c": {"each carrier's activation energy at its limiting saddle, eV": {"Al vacancy": {"r²SCAN": 3.41, "PBEsol": 3.4, "RPBE": 3.03}, "Hf vacancy": "no route found", "Al antisite with a vacancy": {"r²SCAN": 8.97, "PBEsol": 8.09, "RPBE": 7.76}, "Hf antisite with a vacancy": {"r²SCAN": 4.58, "PBEsol": 4.65, "RPBE": 4.23}, "divacancy": {"r²SCAN": 6.37, "PBEsol": 6.04, "RPBE": 5.6}, "Al interstitial": {"r²SCAN": 2.36, "PBEsol": 2.46, "RPBE": 2.25}, "Hf interstitial": {"r²SCAN": 4.71, "PBEsol": 4.7, "RPBE": 4.39}}, "Al": {"set mainly, in r²SCAN at 300 °C, by the": "Al interstitial", "activation energy, eV": {"r²SCAN": 2.36, "PBEsol": 2.46, "RPBE": 2.25, "spread": "0.21 eV, or 9% of their mean size"}, "r²SCAN prefactor, cm²/s": 0.06, "r²SCAN activation volume, in atoms' volumes": 0.39, "log10 of D, in cm²/s": {"100 °C": {"r²SCAN": -33.1, "PBEsol": -34.5, "RPBE": -31.7, "spread": 2.8}, "300 °C": {"r²SCAN": -22.0, "PBEsol": -22.9, "RPBE": -21.0, "spread": 1.9}, "400 °C": {"r²SCAN": -18.9, "PBEsol": -19.7, "RPBE": -18.1, "spread": 1.6}}}, "Hf": {"set mainly, in r²SCAN at 300 °C, by the": "Hf antisite with a vacancy", "activation energy, eV": {"r²SCAN": 4.58, "PBEsol": 4.66, "RPBE": 4.24, "spread": "0.42 eV, or 9% of their mean size"}, "r²SCAN prefactor, cm²/s": 0.3, "r²SCAN activation volume, in atoms' volumes": 0.86, "log10 of D, in cm²/s": {"100 °C": {"r²SCAN": -62.4, "PBEsol": -63.3, "RPBE": -57.6, "spread": 5.7}, "300 °C": {"r²SCAN": -40.8, "PBEsol": -41.3, "RPBE": -37.6, "spread": 3.7}, "400 °C": {"r²SCAN": -34.8, "PBEsol": -35.2, "RPBE": -32.1, "spread": 3.1}}}, "whole formula units": {"set mainly, in r²SCAN at 300 °C, by the": "Hf antisite with a vacancy", "activation energy, eV": {"r²SCAN": 4.58, "PBEsol": 4.66, "RPBE": 4.24, "spread": "0.42 eV, or 9% of their mean size"}, "r²SCAN prefactor, cm²/s": 1.0, "r²SCAN activation volume, in atoms' volumes": 0.86, "log10 of D, in cm²/s": {"100 °C": {"r²SCAN": -61.8, "PBEsol": -62.7, "RPBE": -57.0, "spread": 5.7}, "300 °C": {"r²SCAN": -40.2, "PBEsol": -40.7, "RPBE": -37.0, "spread": 3.7}, "400 °C": {"r²SCAN": -34.2, "PBEsol": -34.6, "RPBE": -31.5, "spread": 3.1}}}}}, "0.2 at.% more Al": {"in the basal plane": {"each carrier's activation energy at its limiting saddle, eV": {"Al vacancy": {"r²SCAN": 3.99, "PBEsol": 3.79, "RPBE": 3.51}, "Hf vacancy": {"r²SCAN": 3.4, "PBEsol": 3.26, "RPBE": 3.01}, "Al antisite with a vacancy": {"r²SCAN": 3.25, "PBEsol": 3.12, "RPBE": 2.84}, "Hf antisite with a vacancy": {"r²SCAN": 7.21, "PBEsol": 6.83, "RPBE": 6.41}, "divacancy": {"r²SCAN": 4.27, "PBEsol": 4.2, "RPBE": 3.75}, "Al interstitial": {"r²SCAN": 1.57, "PBEsol": 1.71, "RPBE": 1.53}, "Hf interstitial": {"r²SCAN": 5.07, "PBEsol": 5.07, "RPBE": 4.74}}, "Al": {"set mainly, in r²SCAN at 300 °C, by the": "Al interstitial", "activation energy, eV": {"r²SCAN": 1.57, "PBEsol": 1.71, "RPBE": 1.53, "spread": "0.17 eV, or 11% of their mean size"}, "r²SCAN prefactor, cm²/s": 0.0009, "r²SCAN activation volume, in atoms' volumes": 0.25, "log10 of D, in cm²/s": {"100 °C": {"r²SCAN": -24.2, "PBEsol": -26.2, "RPBE": -23.8, "spread": 2.4}, "300 °C": {"r²SCAN": -16.9, "PBEsol": -18.1, "RPBE": -16.6, "spread": 1.5}, "400 °C": {"r²SCAN": -14.8, "PBEsol": -15.9, "RPBE": -14.6, "spread": 1.3}}}, "Hf": {"set mainly, in r²SCAN at 300 °C, by the": "Hf vacancy", "activation energy, eV": {"r²SCAN": 3.36, "PBEsol": 3.23, "RPBE": 2.95, "spread": "0.41 eV, or 13% of their mean size"}, "r²SCAN prefactor, cm²/s": 0.001, "r²SCAN activation volume, in atoms' volumes": 0.81, "log10 of D, in cm²/s": {"100 °C": {"r²SCAN": -48.1, "PBEsol": -46.3, "RPBE": -42.6, "spread": 5.5}, "300 °C": {"r²SCAN": -32.4, "PBEsol": -31.2, "RPBE": -28.9, "spread": 3.5}, "400 °C": {"r²SCAN": -28.0, "PBEsol": -27.0, "RPBE": -25.0, "spread": 3.0}}}, "whole formula units": {"set mainly, in r²SCAN at 300 °C, by the": "Hf vacancy", "activation energy, eV": {"r²SCAN": 3.36, "PBEsol": 3.23, "RPBE": 2.95, "spread": "0.41 eV, or 13% of their mean size"}, "r²SCAN prefactor, cm²/s": 0.005, "r²SCAN activation volume, in atoms' volumes": 0.81, "log10 of D, in cm²/s": {"100 °C": {"r²SCAN": -47.5, "PBEsol": -45.7, "RPBE": -42.0, "spread": 5.5}, "300 °C": {"r²SCAN": -31.8, "PBEsol": -30.6, "RPBE": -28.3, "spread": 3.5}, "400 °C": {"r²SCAN": -27.4, "PBEsol": -26.4, "RPBE": -24.4, "spread": 3.0}}}}, "along c": {"each carrier's activation energy at its limiting saddle, eV": {"Al vacancy": {"r²SCAN": 3.99, "PBEsol": 3.88, "RPBE": 3.52}, "Hf vacancy": "no route found", "Al antisite with a vacancy": {"r²SCAN": 4.91, "PBEsol": 4.71, "RPBE": 4.34}, "Hf antisite with a vacancy": {"r²SCAN": 7.48, "PBEsol": 7.06, "RPBE": 6.67}, "divacancy": {"r²SCAN": 5.21, "PBEsol": 5.07, "RPBE": 4.62}, "Al interstitial": {"r²SCAN": 1.78, "PBEsol": 1.98, "RPBE": 1.76}, "Hf interstitial": {"r²SCAN": 6.45, "PBEsol": 6.15, "RPBE": 5.86}}, "Al": {"set mainly, in r²SCAN at 300 °C, by the": "Al interstitial", "activation energy, eV": {"r²SCAN": 1.78, "PBEsol": 1.98, "RPBE": 1.76, "spread": "0.22 eV, or 12% of their mean size"}, "r²SCAN prefactor, cm²/s": 0.005, "r²SCAN activation volume, in atoms' volumes": 0.33, "log10 of D, in cm²/s": {"100 °C": {"r²SCAN": -26.3, "PBEsol": -29.1, "RPBE": -26.1, "spread": 3.0}, "300 °C": {"r²SCAN": -17.9, "PBEsol": -19.7, "RPBE": -17.8, "spread": 1.9}, "400 °C": {"r²SCAN": -15.6, "PBEsol": -17.1, "RPBE": -15.5, "spread": 1.6}}}, "Hf": {"set mainly, in r²SCAN at 300 °C, by the": "Al antisite with a vacancy", "activation energy, eV": {"r²SCAN": 4.92, "PBEsol": 4.71, "RPBE": 4.38, "spread": "0.54 eV, or 12% of their mean size"}, "r²SCAN prefactor, cm²/s": 0.02, "r²SCAN activation volume, in atoms' volumes": 1.17}, "whole formula units": {"set mainly, in r²SCAN at 300 °C, by the": "Al antisite with a vacancy", "activation energy, eV": {"r²SCAN": 4.92, "PBEsol": 4.71, "RPBE": 4.38, "spread": "0.54 eV, or 12% of their mean size"}, "r²SCAN prefactor, cm²/s": 0.08, "r²SCAN activation volume, in atoms' volumes": 1.17}}}, "0.2 at.% more Hf": {"in the basal plane": {"each carrier's activation energy at its limiting saddle, eV": {"Al vacancy": {"r²SCAN": 3.17, "PBEsol": 3.04, "RPBE": 2.78}, "Hf vacancy": {"r²SCAN": 5.86, "PBEsol": 5.5, "RPBE": 5.2}, "Al antisite with a vacancy": {"r²SCAN": 8.99, "PBEsol": 8.36, "RPBE": 7.97}, "Hf antisite with a vacancy": {"r²SCAN": 3.11, "PBEsol": 3.09, "RPBE": 2.74}, "divacancy": {"r²SCAN": 5.91, "PBEsol": 5.7, "RPBE": 5.21}, "Al interstitial": {"r²SCAN": 2.39, "PBEsol": 2.46, "RPBE": 2.26}, "Hf interstitial": {"r²SCAN": 2.61, "PBEsol": 2.82, "RPBE": 2.54}}, "Al": {"set mainly, in r²SCAN at 300 °C, by the": "Al interstitial", "activation energy, eV": {"r²SCAN": 2.39, "PBEsol": 2.46, "RPBE": 2.27, "spread": "0.19 eV, or 8% of their mean size"}, "r²SCAN prefactor, cm²/s": 0.03, "r²SCAN activation volume, in atoms' volumes": 0.33, "log10 of D, in cm²/s": {"100 °C": {"r²SCAN": -33.8, "PBEsol": -34.7, "RPBE": -32.1, "spread": 2.6}, "300 °C": {"r²SCAN": -22.5, "PBEsol": -23.2, "RPBE": -21.5, "spread": 1.7}, "400 °C": {"r²SCAN": -19.4, "PBEsol": -19.9, "RPBE": -18.5, "spread": 1.4}}}, "Hf": {"set mainly, in r²SCAN at 300 °C, by the": "Hf interstitial", "activation energy, eV": {"r²SCAN": 2.61, "PBEsol": 2.84, "RPBE": 2.6, "spread": "0.24 eV, or 9% of their mean size"}, "r²SCAN prefactor, cm²/s": 4e-05, "r²SCAN activation volume, in atoms' volumes": 0.34, "log10 of D, in cm²/s": {"100 °C": {"r²SCAN": -39.7, "PBEsol": -42.6, "RPBE": -38.8, "spread": 3.8}, "300 °C": {"r²SCAN": -27.4, "PBEsol": -29.2, "RPBE": -26.7, "spread": 2.5}, "400 °C": {"r²SCAN": -24.0, "PBEsol": -25.5, "RPBE": -23.3, "spread": 2.2}}}, "whole formula units": {"set mainly, in r²SCAN at 300 °C, by the": "Hf interstitial", "activation energy, eV": {"r²SCAN": 2.61, "PBEsol": 2.84, "RPBE": 2.6, "spread": "0.24 eV, or 9% of their mean size"}, "r²SCAN prefactor, cm²/s": 0.0001, "r²SCAN activation volume, in atoms' volumes": 0.34, "log10 of D, in cm²/s": {"100 °C": {"r²SCAN": -39.1, "PBEsol": -41.9, "RPBE": -38.2, "spread": 3.7}, "300 °C": {"r²SCAN": -26.8, "PBEsol": -28.6, "RPBE": -26.1, "spread": 2.5}, "400 °C": {"r²SCAN": -23.4, "PBEsol": -24.9, "RPBE": -22.7, "spread": 2.2}}}}, "along c": {"each carrier's activation energy at its limiting saddle, eV": {"Al vacancy": {"r²SCAN": 3.17, "PBEsol": 3.13, "RPBE": 2.79}, "Hf vacancy": "no route found", "Al antisite with a vacancy": {"r²SCAN": 10.66, "PBEsol": 9.95, "RPBE": 9.47}, "Hf antisite with a vacancy": {"r²SCAN": 3.37, "PBEsol": 3.32, "RPBE": 3.01}, "divacancy": {"r²SCAN": 6.85, "PBEsol": 6.57, "RPBE": 6.08}, "Al interstitial": {"r²SCAN": 2.6, "PBEsol": 2.73, "RPBE": 2.5}, "Hf interstitial": {"r²SCAN": 3.99, "PBEsol": 3.9, "RPBE": 3.66}}, "Al": {"set mainly, in r²SCAN at 300 °C, by the": "Al interstitial", "activation energy, eV": {"r²SCAN": 2.6, "PBEsol": 2.73, "RPBE": 2.5, "spread": "0.23 eV, or 9% of their mean size"}, "r²SCAN prefactor, cm²/s": 0.2, "r²SCAN activation volume, in atoms' volumes": 0.41, "log10 of D, in cm²/s": {"100 °C": {"r²SCAN": -35.9, "PBEsol": -37.6, "RPBE": -34.5, "spread": 3.1}, "300 °C": {"r²SCAN": -23.6, "PBEsol": -24.8, "RPBE": -22.7, "spread": 2.1}, "400 °C": {"r²SCAN": -20.2, "PBEsol": -21.2, "RPBE": -19.5, "spread": 1.7}}}, "Hf": {"set mainly, in r²SCAN at 300 °C, by the": "Hf antisite with a vacancy", "activation energy, eV": {"r²SCAN": 3.38, "PBEsol": 3.32, "RPBE": 3.01, "spread": "0.37 eV, or 11% of their mean size"}, "r²SCAN prefactor, cm²/s": 0.001, "r²SCAN activation volume, in atoms' volumes": 0.79, "log10 of D, in cm²/s": {"100 °C": {"r²SCAN": -48.4, "PBEsol": -47.6, "RPBE": -43.4, "spread": 5.0}, "300 °C": {"r²SCAN": -32.5, "PBEsol": -32.0, "RPBE": -29.2, "spread": 3.3}, "400 °C": {"r²SCAN": -28.1, "PBEsol": -27.6, "RPBE": -25.2, "spread": 2.9}}}, "whole formula units": {"set mainly, in r²SCAN at 300 °C, by the": "Hf antisite with a vacancy", "activation energy, eV": {"r²SCAN": 3.38, "PBEsol": 3.32, "RPBE": 3.01, "spread": "0.37 eV, or 11% of their mean size"}, "r²SCAN prefactor, cm²/s": 0.006, "r²SCAN activation volume, in atoms' volumes": 0.79, "log10 of D, in cm²/s": {"100 °C": {"r²SCAN": -47.8, "PBEsol": -47.0, "RPBE": -42.8, "spread": 5.0}, "300 °C": {"r²SCAN": -31.9, "PBEsol": -31.4, "RPBE": -28.6, "spread": 3.3}, "400 °C": {"r²SCAN": -27.5, "PBEsol": -27.0, "RPBE": -24.6, "spread": 2.9}}}}}}, "for reference, copper, calculated alike": {"set mainly, in r²SCAN at 300 °C, by the": "Cu vacancy", "activation energy, eV": {"r²SCAN": 1.96, "PBEsol": 2.07, "RPBE": 1.68, "spread": "0.39 eV, or 20% of their mean size"}, "r²SCAN prefactor, cm²/s": 0.05, "r²SCAN activation volume, in atoms' volumes": 0.83, "log10 of D, in cm²/s": {"100 °C": {"r²SCAN": -27.8, "PBEsol": -29.3, "RPBE": -24.1, "spread": 5.2}, "300 °C": {"r²SCAN": -18.6, "PBEsol": -19.5, "RPBE": -16.1, "spread": 3.4}, "400 °C": {"r²SCAN": -16.0, "PBEsol": -16.8, "RPBE": -13.9, "spread": 2.9}}}, "doubts": ["Some of these results are doubtful; see the notes after them."], "notes_on_the_results": {"doubts": ["For the Al antisite with a vacancy: One of its main hops, in some method, has a prefactor that is about a hundredfold or more from our hops' median. We haven't tested whether the harmonic approximation holds there, so what it carries may be far off."]}}